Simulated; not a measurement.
{"formula": "Ba2Sc3Sn4", "space_group": "P2_1/c", "property": "plasma frequency and Fermi velocity", "method": {"name": "r²SCAN", "program": "The DFT code and BoltzTraP2 26.3.1", "known_error": "In our tests on 28 metals, its plasma frequencies missed the measured ones by 13% in the median and were mostly too high, most of all in the magnets Fe and FeSn, at 1.7 and 2.6 times the measured."}, "notes": ["BoltzTraP2 interpolated the bands from 874 irreducible k-points. The sums over the Fermi surface are at 300 K, without spin–orbit coupling. The plasma frequency is Drude's, unscreened. All electrons are taken to have one mean free path λ, which isn't calculated. Correlations that make electrons heavier are left out.", "These are the figures of the magnetic order that is given, and can change much with that order.", "The remaining notes are on the crystal's structure and ground state.", "r²SCAN can give a metal moments that are too large, or that the real one lacks, and can choose the wrong order."], "caution": "Some of these results are doubtful; see the notes after them.", "values": {"plasma_frequency_eV": 0.76, "rms_fermi_velocity_1e5_m_per_s": 1.78, "resistivity_times_mean_free_path_1e-16_ohm_m2": 178, "lowest_plasma_frequency_eV": 0.5, "highest_plasma_frequency_eV": 0.93, "resistivity_times_mean_free_path_along_best_axis_1e-16_ohm_m2": 129, "resistivity_times_mean_free_path_along_worst_axis_1e-16_ohm_m2": 309, "spin_polarisation_of_current_percent": 48}, "structure": {"cell": {"a": 8.318, "b": 8.363, "c": 8.042, "beta": 107.85}, "sites": [["Ba", "4e", 0.3175, 0.1674, 0.4426], ["Sc", "2a", 0, 0, 0], ["Sc", "4e", 0.242, 0.6639, 0.2475], ["Sn", "4e", -0.0044, 0.1309, 0.6364], ["Sn", "4e", 0.4026, 0.5493, 0.6193]], "relaxed_in": "r²SCAN", "starting_structure": "a guess, made by putting other elements into a known structure and scaling its cell"}, "ground_state": {"method": "r²SCAN", "program": "dft", "energy_above_hull_meV_per_atom": 76, "magnetic_order": "ferromagnetic", "kind_of_order_is_decided_in_this_method": false}, "notes_on_the_results": {"notes": ["The plasma frequency is 0.93 eV at 8° from c, 0.78 along b and 0.50 at 8° from the normal to the bc plane, with a root mean square of 0.76.", "The resistivity times λ is 129 × 10⁻¹⁶ Ω m² at 10° from c, 171 along b and 309 at 10° from the normal to the bc plane, with a harmonic mean of 178.", "The mean plasma frequency is 0.65 eV for the majority spin and 0.39 eV for the minority spin, which add in squares. In these sums the two spins have 0.09 and 0.11 states per eV and atom, with root-mean-square velocities of 2.26 and 1.23 × 10⁵ m/s. With one relaxation time, the current's spin polarisation is 48%, in favour of the majority spin.", "In this method it has few carriers, whose number rests on a slight overlap of the bands, so these figures are only rough.", "The remaining notes are on the crystal's structure and ground state.", "The magnetic order is undecided, since the lowest states are too close to rank with confidence."]}, "run_times": {"this_property": ["r²SCAN single point with band energies, 8 runs (18 atoms, 180 k-points, spin-polarised): from 56 s (bands at 50 k-points) to 4.8 min (bands at 125 k-points) on 16 vCPUs, summing to 18 min.", "BoltzTraP2, band interpolation and Boltzmann transport, 4 runs (18 atoms): from 3 s (15 bands, 50 irreducible k-points) to 6 s (16 bands, 874 irreducible k-points) on 4 vCPUs (Intel Xeon), summing to 16 s.", "Together these used 4.8 vCPU-hours."]}}